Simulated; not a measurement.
{"material": "Cmcm NaAlF₄(010) on Pm-3m LaAlO₃(110)", "family": "junctions of semiconductors and insulators", "design": {"substrate": "LaAlO3 Pm-3m", "film": "NaAlF4", "fit": 1}, "method": "One abrupt interface between two stoichiometric slabs in vacuum, at 0 K, with the film strained to the substrate. Indices are on the axes of each space group's standard setting. Each crystal was relaxed beforehand in r²SCAN+rVV10 in VASP. The learned potential PET-MAD ranked its faces and endings, and with D3 chose the arrangement, and but for magnetic metals and some other magnets set the film's thinning and inner displacements and each slab's far face, which DFT holds as they are. r²SCAN+rVV10 in our DFT code (PAW, 480 eV, dipole correction) relaxed up to 6 Å on each side of the interface, and the same atoms of each slab alone, for up to three pairs of endings. The values are those of the pair with the highest work of separation less the cost of its two cuts, which is the potential's less what the bare slabs gain in DFT. Band edges are those of the unstrained bulk crystals in HSE06, plus any spin–orbit shift from r²SCAN in VASP, lined up by the atoms' potentials in each slab's middle, and followed to the interface along any field there.", "check_against_measurements": {"summary": "The valence offsets were compared with published measurements on 103 pairs, whatever face was measured, and the conduction offsets on 40, many of them derived from measured gaps. They were 0.91 and 0.93 eV off (root mean square). Half of the valence offsets were within 0.38 eV, but 19 missed by over 1 eV, and the worst by 3.9 eV. Sorted afterwards, those with a face that is said to be made neutral by a partly filled plane, or with a warning of a field, did no better than predicting no change, and those with a gap of over 6 eV were about 1.2 eV off. The work and the dipole are unchecked. About a fifth of the library was added after this comparison: most of its magnets, ordered alloys and semimetals, every crystal of over 24 atoms, and those with Pr, Nd or a noble gas.", "properties": {"valence offset": {"bar": "missed, with a mean error in a change of 0.92 eV, against a bar of 0.35 and 1.76 for predicting no change", "least_change_taken_as_resolved": "0.95 eV"}, "conduction offset": {"bar": "missed, with a mean error in a change of 0.70 eV, against a bar of 0.35 and 1.42 for predicting no change", "least_change_taken_as_resolved": "0.95 eV"}}}, "known_limit": "Our DFT code often warns that a k-mesh, which is shifted off Γ, lacks the crystal's symmetry. For 107 bulk crystals with that warning, the HSE06 gaps were within 0.1 eV of VASP's. Its effect on the slabs is untested.", "warnings": ["Nothing tests how far the two crystals would react in time, or whether this interface could be grown. Other faces, endings or oxygen contents can give very different values."], "caution": "Some of these results are doubtful; see the notes after them.", "substrate": {"formula": "LaAlO3", "space_group": "Pm-3m", "lattice_lengths_A": [3.775, 3.775, 3.775], "face": "(110)", "cells_in_the_ending": 1, "outer_planes_before_relaxing": "O, LaAlO at 1.3 Å, O₂ at 2.7 Å (the cut goes through a plane of O₂, and leaves it partly filled, with O)", "on_the_relaxed_bare_face": "each element's outermost atom lies at a depth of 0.0 Å for O, 0.9 Å for La and 1.1 Å for Al", "hse06_gap_eV": 4.87, "r2scan_rvv10_gap_without_spin_orbit_coupling_eV": 4.0, "spin_orbit_coupling_included": true, "bare_ionisation_energy_eV": 7.4, "bare_electron_affinity_eV": 2.53}, "film": {"formula": "NaAlF4", "space_group": "Cmcm", "lattice_lengths_A": [3.606, 14.765, 5.215], "face": "(010)", "cells_in_the_ending": 1, "outer_planes_before_relaxing": "Na, F₂ at 0.4 Å, AlF at 1.6 Å, F₂ at 2.9 Å", "on_the_relaxed_bare_face": "each element's outermost atom lies at a depth of 0.0 Å for F, 0.1 Å for Na and 1.2 Å for Al", "note": "The lattice lengths are the unstrained crystal's, and the bare levels the strained film's.", "hse06_gap_eV": 9.29, "r2scan_rvv10_gap_without_spin_orbit_coupling_eV": 7.71, "spin_orbit_coupling_included": false, "bare_ionisation_energy_eV": 9.79, "bare_electron_affinity_eV": 0.5}, "fit": "1 cell of NaAlF₄(010) on 1 of LaAlO₃(110), with [100] along [001], in 20.2 Å² and 71 atoms; the film is strained by +4.7% and +2.4% in the plane and −2.1% along its normal", "values": {"valence_offset_eV": -3.68, "conduction_offset_eV": 0.74, "work_of_separation_J_per_m2": 0.78, "shortest_distance_across_A": 2.19, "interface_dipole_eV": -1.28, "alignment": "straddling (type I), with the lower conduction edge in LaAlO₃ and the higher valence edge in LaAlO₃"}, "standard_errors": {}, "definitions": {"valence_offset_eV": "The film's valence edge less the substrate's.", "conduction_offset_eV": "The film's conduction edge less the substrate's.", "work_of_separation_J_per_m2": "The energy to part the interface into two relaxed slabs, with the film still strained.", "shortest_distance_across_A": "The shortest distance between an atom of the substrate and one of the film.", "interface_dipole_eV": "How far joining raises the film's levels against the substrate's, from where a common vacuum level puts them."}, "search": ["the learned potential PET-MAD, with D3's dispersion, relaxed 32 placings, and has a work of separation of 0.91 J/m² for this one", "LaAlO₃ ends, before relaxing and in one cell of its face, in O, LaAlO at 1.3 Å, O₂ at 2.7 Å (the cut goes through a plane of O₂, and leaves it partly filled, with O)", "NaAlF₄ ends, before relaxing and in one cell of its face, in Na, F₂ at 0.4 Å, AlF at 1.6 Å, F₂ at 2.9 Å"], "other_endings": [], "bonding": "shortest distance across 2.19 Å (Na–O, the film's atom first); contacts within 1.17 times their covalent radii and 0.7 Å of both atoms' shortest: Na–O 5.0 per nm² at 2.19 Å, F–La 5.0 per nm² at 2.77 Å", "structure": {"cell_A": [[3.775, 0.0, 0.0], [0.0, 5.338, 0.0], [0.0, 0.0, 53.76]], "symbols": "O La Al O O O La Al O O O La Al O O O La Al O O O La Al O O O La Al O O O La Al O O Na F F Al F F F F Al F F Na Na F F Al F F F F Al F F Na Na F F Al F F F F Al F F Na", "substrate_atoms": 35, "positions_from_the_learned_potential_A": [[1.89, 4.32, 7.17], [0.0, 5.28, 8.14], [1.89, 2.82, 8.25], [0.0, 2.53, 8.07], [1.89, 1.28, 9.38], [1.89, 3.9, 9.7], [3.77, 2.65, 10.88], [1.89, 0.0, 10.86], [0.0, 0.02, 10.86], [1.89, 4.06, 12.27], [1.89, 1.38, 12.15], [0.0, 0.0, 13.53], [1.89, 2.67, 13.53], [0.0, 2.67, 13.53], [1.89, 1.33, 14.87], [1.89, 4.0, 14.87], [0.0, 2.67, 16.2], [1.89, 0.0, 16.2], [0.0, 0.0, 16.2], [1.89, 4.0, 17.54], [1.89, 1.33, 17.54], [0.0, 0.0, 18.87], [1.89, 2.67, 18.87], [0.0, 2.67, 18.87], [1.89, 1.39, 20.26], [1.89, 4.08, 20.12], [3.77, 2.65, 21.52], [1.89, 5.34, 21.55], [3.77, 0.02, 21.53], [1.89, 3.87, 22.67], [1.89, 1.22, 23.06], [0.0, 5.29, 24.35], [1.89, 2.8, 24.09], [0.0, 2.54, 24.24], [1.89, 4.23, 25.22], [1.89, 1.37, 46.51], [0.01, 0.0, 46.58], [0.0, 2.74, 46.59], [0.0, 4.04, 45.4], [1.89, 4.03, 45.31], [0.01, 2.7, 44.11], [0.0, 0.03, 44.11], [1.89, 1.37, 42.93], [0.01, 1.37, 42.86], [0.01, 0.11, 41.61], [0.01, 2.63, 41.62], [1.89, 4.04, 41.33], [0.01, 1.37, 39.65], [1.89, 5.3, 39.37], [1.89, 2.78, 39.37], [1.89, 4.04, 38.13], [0.01, 4.04, 38.06], [1.89, 2.7, 36.88], [1.89, 0.03, 36.88], [0.01, 1.37, 35.71], [1.89, 1.37, 35.63], [1.89, 0.11, 34.39], [1.89, 2.63, 34.39], [0.01, 4.04, 34.11], [1.89, 1.37, 32.43], [0.01, 5.3, 32.15], [0.0, 2.78, 32.15], [0.01, 4.03, 30.92], [1.89, 4.04, 30.82], [0.01, 2.62, 29.74], [0.01, 5.28, 29.56], [1.89, 1.33, 28.48], [0.01, 1.39, 28.38], [0.0, 0.23, 27.05], [0.0, 2.75, 27.3], [1.89, 4.06, 27.41]], "relaxed_positions_A": [[1.89, 4.32, 7.17], [0.0, 5.28, 8.14], [1.89, 2.82, 8.25], [0.0, 2.53, 8.07], [1.89, 1.28, 9.38], [1.89, 3.9, 9.7], [3.77, 2.65, 10.88], [1.89, 0.0, 10.86], [0.0, 0.02, 10.86], [1.89, 4.06, 12.27], [1.89, 1.38, 12.15], [0.0, 0.0, 13.53], [1.89, 2.67, 13.53], [0.0, 2.67, 13.53], [1.89, 1.33, 14.87], [1.89, 4.0, 14.87], [0.0, 2.67, 16.2], [1.89, 0.0, 16.2], [0.0, 0.0, 16.2], [1.89, 4.0, 17.54], [1.89, 1.33, 17.54], [0.0, 0.0, 18.87], [1.89, 2.67, 18.87], [0.0, 2.67, 18.87], [1.89, 1.39, 20.28], [1.89, 4.07, 20.14], [3.78, 2.64, 21.52], [1.89, 5.33, 21.56], [3.78, 0.02, 21.56], [1.89, 3.87, 22.69], [1.89, 1.23, 23.07], [0.0, 5.29, 24.34], [1.89, 2.8, 24.12], [0.0, 2.53, 24.27], [1.89, 4.24, 25.24], [1.89, 1.39, 46.57], [0.0, 0.01, 46.64], [0.0, 2.76, 46.65], [0.0, 4.05, 45.46], [1.89, 4.05, 45.36], [0.0, 2.71, 44.17], [-0.0, 0.04, 44.16], [1.89, 1.38, 42.99], [0.0, 1.38, 42.92], [0.0, 0.12, 41.67], [0.0, 2.64, 41.67], [1.89, 4.05, 41.39], [0.0, 1.38, 39.71], [1.89, 5.31, 39.43], [1.89, 2.79, 39.43], [1.89, 4.05, 38.19], [0.0, 4.05, 38.12], [1.89, 2.71, 36.94], [1.89, 0.05, 36.94], [0.0, 1.38, 35.76], [1.89, 1.38, 35.69], [1.89, 0.12, 34.45], [1.89, 2.64, 34.45], [0.0, 4.05, 34.17], [1.89, 1.38, 32.49], [0.0, 5.31, 32.21], [0.0, 2.79, 32.21], [0.0, 4.04, 30.96], [1.89, 4.05, 30.88], [0.0, 2.61, 29.82], [0.0, 5.28, 29.61], [1.89, 1.35, 28.54], [0.0, 1.41, 28.44], [0.0, 0.28, 27.09], [0.0, 2.81, 27.41], [1.89, 4.11, 27.42]], "largest_force_eV_per_A": 0.025}, "notes_on_the_results": {"warnings": ["LaAlO₃'s bare levels, and so the dipole, are those of its partly filled plane, and may be far from a real surface's. So may the line-up, where the crystals hardly bond."]}, "run_times": ["structure search with the learned potential PET-MAD and D3 (71 atoms): 196 s on 16 vCPUs (AMD EPYC).", "r²SCAN+rVV10 potentials and edges of a bulk crystal in our DFT code, 2 runs (5 to 12 atoms): 4 to 8 s each on 16 vCPUs (AMD EPYC, Intel Xeon).", "HSE06 band edges of a bulk crystal in our DFT code, 2 runs (5 to 12 atoms): 5 to 6 s each on 16 vCPUs (AMD EPYC).", "r²SCAN+rVV10 relaxation of a slab in our DFT code, 3 runs (35 to 71 atoms): 23 to 155 s each on 16 vCPUs (AMD EPYC, Intel Xeon).", "r²SCAN+rVV10 single point of a slab in our DFT code, 3 runs (35 to 71 atoms): 17 to 35 s each on 16 vCPUs (AMD EPYC, Intel Xeon)."]}